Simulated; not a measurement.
{"reaction": "TaBr5 + N2H4 → Ta(NH2NH)Br4 + HBr", "what": "Protolysis in the gas: the NH2NH of N2H4 takes the place of Br on Ta, and that leaves with its H.", "about": "One reaction of two uncharged molecules in the gas. The first is a precursor for atomic layer or chemical vapour deposition, a fragment of one or the product of its earlier exchanges, and the other a co-reactant, etchant, by-product or radical that it may meet. Such reactions run where doses overlap, and are only analogues of those on a surface. The reaction was listed by rule, so the same pair may react faster in another way, and its molecules may never have been made. Each is taken as a monomer, though some, such as BH3 and many of Al's, dimerise. Formulas show which atoms are joined, and no multiple bonds.", "method": {"program": "PySCF 2.15.1, in Gaussian basis sets with density fitting. Elements beyond Kr have scalar-relativistic core potentials, and lighter ones no relativity.", "search": "The learned potential OrbMol-v2 searched each molecule's shapes, conformers and spins. It sought the path from random guesses with the bonds half made, and by drawing the free molecules together, and followed each saddle down on both sides. Isomers of one complex are taken to interconvert freely.", "structures": "The lowest few forms of each molecule and the lowest path's saddles were relaxed in ωB97X-D3(BJ), in def2-TZVP with def2-SVP on C and H. So were that path's intermediates, and the reactants' complex and the deepest one where the potential binds them by over 34 kJ/mol, in one whole spin. That functional also gave the harmonic vibrations (by finite differences), the dipoles, the Mayer bond orders and the Hirshfeld charges, whose free atoms are spherical, spin-restricted Hartree–Fock ones.", "energies": "Single points on those structures in def2-TZVPD, with no counterpoise correction. ωB97M-V is the main method, and each molecule has the spin that is lowest in it. Open shells are unrestricted, and so is a singlet saddle, pair's complex or molecule with a partly filled d shell, where ωB97X-D3(BJ) finds that lower. Those states were tested for stability only in that functional, from which the others start. The d⁰ molecules of Cr, Ru and Os were tested too, unless a doubt says otherwise, but are taken as open shells only where all four functionals prefer that by 8 kJ/mol or more, since exact exchange favours it. Other singlet molecules are restricted and untested. r²SCAN has no exact exchange, and usually puts barriers too low. Spin–orbit coupling is left out, but for the levels of free O, OH and halogen atoms, which are from separate first-order PBE0 runs in our DFT code.", "CCSD(T)": "On restricted Hartree–Fock orbitals with a frozen core, in def2-TZVPP, plus MP2's change on going to def2-QZVPP. It isn't extrapolated to a complete basis. Transition metals' outer s and p shells, and the d shells of Ga to Br and In to I, are correlated in these valence bases with no counterpoise correction, which overbinds their saddles and complexes (by up to 26 kJ/mol, or 39%, in a few tests in MP2).", "thermal_terms": "Ideal gases at 1 bar, of rigid rotors with unscaled harmonic vibrations, each in one conformer. The entropy of modes under about 100 cm⁻¹ is damped by Grimme's formula. All the methods share these terms.", "rates": "Transition-state theory from the free reactants over each saddle, with Eckart's tunnelling. That is in series with their meeting, as hard spheres 5 Å across, and with the products' parting, by detailed balance with such a meeting (or for a single product, with its falling apart at kT/h). They're forward rates, in the limit of high pressure, with any complex in a steady state. An error of 10 kJ/mol changes one eightfold at 300 °C. The shared entropies' error can be tenfold too, and isn't in the spread."}, "known_errors": ["Against measurements on small molecules, ωB97M-V missed three of our five marks. Its reaction enthalpies are off by 7 kJ/mol on average (8%) in 27 cases with no transition metal, which passed, and by 20 (24%) in 14 with one, which missed. Its 16 rates of abstraction are off threefold on average, which passed. Its 12 other rates are off twentyfold, and their changes between like cases by 106%, which missed. The worst are its only two of transition metals: Ti(NMe2)4 with NH3 is ten million times too slow, for no known reason, and Fe(CO)4 with H2, which changes spin, 20,000 times too fast. Its 20 activation energies are off by 7 kJ/mol (42%), which missed. In that order CCSD(T), which lacks that Ti case, is off by 6%, 16%, elevenfold, eightfold and 21%. Four more cases have no calculated rate. Nearly all the rates are of silanes and germanes, and none is of Mo, W, Ru, Rh or Ir, nor of an exchange between centres, a silylation, an addition to an oxo or a transfer of O.", "In 47 random cases with a rate, most of them small, a separate search from other random starts gave one over ten times higher in 1 (2%), by 300,000 times, and over ten times lower in 2.", "DFT refines only the potential's lowest saddle for a stage, unless that fails. "], "molecules": {"TaBr5": {"spin": "singlet", "reacting_bonds": ["Ta–Br 2.46 Å, order 1.15"], "charges_e": ["Ta +0.48"], "dipole_D": 0.01, "symmetry_number": 6}, "N2H4": {"spin": "singlet", "reacting_bonds": ["H–N 1.02 Å, order 0.99"], "dipole_D": 2.04, "symmetry_number": 2}, "Ta(NH2NH)Br4": {"spin": "singlet", "reacting_bonds": ["Ta–N 1.95 Å, order 1.14; summed over that group's 2 donor atoms, 1.62"], "charges_e": ["Ta +0.50"], "dipole_D": 6.77, "symmetry_number": 1}, "HBr": {"spin": "singlet", "reacting_bonds": ["H–Br 1.42 Å, order 0.99"], "dipole_D": 0.95, "symmetry_number": 1}}, "reaction_enthalpy_at_298_K_kJ_mol": {"ωB97M-V": -39.7, "PW6B95-D3(BJ)": -29.3, "PBE0-D3(BJ)": -29.5, "r²SCAN-D4": -29.0, "CCSD(T)": -37.8, "range": "10.7 kJ/mol, 32% of their mean size", "signs": "agree"}, "of_which_zero_point_kJ_mol": -9.4, "reaction_entropy_at_298_K_J_mol_K": -20.0, "ωB97M-V_reaction_free_energy_at_1_bar_kJ_mol": {"100 °C": -32.6, "200 °C": -31.2, "300 °C": -30.1, "400 °C": -29.1}, "paths": [{"whole_spin": "singlet", "tries": 232, "path": "The lowest found. A lower one may exist.", "stages": [{"saddle_between": "the reactants' complex and an intermediate that of the reacting bonds has only the old H–N and the new Ta–N, by descents in DFT", "imaginary_mode_cm-1": "44i", "enthalpy_over_the_free_reactants_at_298_K_kJ_mol": {"ωB97M-V": -30.6, "PW6B95-D3(BJ)": -27.8, "PBE0-D3(BJ)": -34.0, "r²SCAN-D4": -32.7, "range": "6.2 kJ/mol, 20% of their mean size", "signs": "agree"}, "of_which_zero_point_kJ_mol": 7.0, "entropy_at_298_K_J_mol_K": -192.2, "parting": ["Ta–Br 3.76 Å, order 0.17", "H–N 1.05 Å, order 0.82"], "forming": ["Ta–N 2.19 Å, order 0.61; summed over that group's 2 donor atoms, 1.21", "H–Br 2.16 Å, order 0.22"], "other_bonds_between_the_two": ["Br–H 2.17 Å, order 0.22"], "charge_on_the_first_reactants_atoms_e": -0.37, "structure_Å": "Ta 0.00 0.00 0.00; Br 1.77 -1.38 0.87; Br 0.94 1.82 -1.26; Br 1.79 -1.48 -2.95; Br -2.45 -0.26 0.56; Br 0.01 1.35 2.03; N -0.57 -1.78 -1.15; H 0.24 -2.24 -1.64; H -1.37 -2.35 -0.93; N -0.87 -0.62 -1.91; H -0.18 -0.62 -2.71; H -1.85 -0.52 -2.14"}, {"saddle_between": "an intermediate that of the reacting bonds has only the old H–N and the new Ta–N and the products' complex, by descents in DFT", "imaginary_mode_cm-1": "424i", "enthalpy_over_the_free_reactants_at_298_K_kJ_mol": {"ωB97M-V": -46.8, "PW6B95-D3(BJ)": -40.8, "PBE0-D3(BJ)": -53.1, "r²SCAN-D4": -58.7, "range": "17.9 kJ/mol, 36% of their mean size", "signs": "agree"}, "of_which_zero_point_kJ_mol": -8.0, "entropy_at_298_K_J_mol_K": -166.1, "parting": ["Ta–Br 4.52 Å, order 0.03", "H–N 1.40 Å, order 0.27"], "forming": ["Ta–N 2.08 Å, order 0.80; summed over that group's 2 donor atoms, 1.35", "H–Br 1.60 Å, order 0.72"], "charge_on_the_first_reactants_atoms_e": -0.26, "structure_Å": "Ta 0.00 0.00 0.00; Br 2.29 -0.78 -0.29; Br 0.47 2.30 -0.56; Br -2.48 0.42 0.08; Br 1.26 -2.96 -3.17; Br -0.03 -0.50 2.39; N -0.64 -1.98 -0.70; H -1.61 -2.25 -0.55; H -0.02 -2.77 -0.86; N -0.46 -1.02 -1.75; H 0.42 -1.73 -2.57; H -1.33 -0.84 -2.24"}], "lowest_complexes_found": [{"what": "the reactants' complex", "enthalpy_over_the_free_reactants_at_298_K_kJ_mol": {"ωB97M-V": -125.3, "PW6B95-D3(BJ)": -119.7, "PBE0-D3(BJ)": -122.0, "r²SCAN-D4": -119.9, "range": "5.6 kJ/mol, 5% of their mean size", "signs": "agree"}, "entropy_at_298_K_J_mol_K": -153.3, "parting": ["Ta–Br 2.48 Å, order 1.09", "H–N 1.02 Å, order 0.98"], "forming": ["Ta–N 2.34 Å, order 0.51; summed over that group's 2 donor atoms, 0.55", "H–Br 2.68 Å, order 0.02"], "charge_on_the_first_reactants_atoms_e": -0.21}, {"what": "an intermediate that of the reacting bonds has only the old H–N and the new Ta–N", "enthalpy_over_the_free_reactants_at_298_K_kJ_mol": {"ωB97M-V": -46.2, "PW6B95-D3(BJ)": -43.4, "PBE0-D3(BJ)": -53.1, "r²SCAN-D4": -57.1, "range": "13.7 kJ/mol, 27% of their mean size", "signs": "agree"}, "entropy_at_298_K_J_mol_K": -169.3, "parting": ["Ta–Br 4.48 Å, order 0.03", "H–N 1.07 Å, order 0.80"], "forming": ["Ta–N 2.18 Å, order 0.61; summed over that group's 2 donor atoms, 1.21", "H–Br 2.13 Å, order 0.28"], "other_bonds_between_the_two": ["Br–H 2.13 Å, order 0.28"], "charge_on_the_first_reactants_atoms_e": -0.34}]}], "rates": {"°C": [100, 200, 300, 400], "log10_rate_constant_cm3_per_molecule_and_s": {"ωB97M-V": [-12.2, -12.9, -13.3, -13.6], "PW6B95-D3(BJ)": [-12.6, -13.2, -13.6, -13.8], "PBE0-D3(BJ)": [-11.7, -12.5, -13.0, -13.4], "r²SCAN-D4": [-11.9, -12.7, -13.2, -13.5], "range": [0.9, 0.7, 0.6, 0.4]}, "ωB97M-V_log10_chance_per_collision": [-2.8, -3.6, -4.0, -4.4], "ωB97M-V_limited_at_300_°C_by": "a saddle", "ωB97M-V_tunnelling_factor_at_the_highest_saddle": [1.0, 1.0, 1.0, 1.0]}, "doubts": ["Some of these results are doubtful; see the notes after them."], "notes_on_the_results": {"doubts": ["Its highest saddle lies below the free reactants in electronic energy, where transition-state theory overstates the rate. No barrier was sought on the way into the complex before it."]}, "run_times": ["search over shapes, conformers and spins, with the learned potential OrbMol-v2, 4 runs (2 to 10 atoms): 14 to 42 s each on 4 vCPUs (AMD EPYC).", "ωB97X-D3(BJ) relaxations and vibrations, and single points in four functionals, in PySCF (6 atoms): 1,615 s on 8 vCPUs (AMD EPYC).", "ωB97X-D3(BJ) relaxations and vibrations, and single points in four functionals, in PySCF, 2 runs (2 to 6 atoms): 10 to 35 s each on 4 vCPUs (AMD EPYC).", "ωB97X-D3(BJ) relaxations and vibrations, and single points in four functionals, in PySCF (10 atoms): 1,858 s on 16 vCPUs (AMD EPYC).", "search for a reaction's path, with the learned potential OrbMol-v2, 2 runs (12 atoms): 337 to 414 s each on 16 vCPUs (AMD EPYC).", "ωB97X-D3(BJ) saddle search and vibrations, and single points in four functionals, in PySCF, 2 runs (12 atoms): 4,871 to 5,575 s each on 16 vCPUs (AMD EPYC, Intel Xeon).", "ωB97X-D3(BJ) relaxation of a complex, its vibrations, and single points in four functionals, in PySCF, 2 runs (12 atoms): 1,855 to 2,260 s each on 16 vCPUs (AMD EPYC).", "CCSD(T) in a triple-zeta basis, and MP2 in that and a quadruple-zeta one, in PySCF, 2 runs (6 to 10 atoms): 2,667 to 6,088 s each on 32 vCPUs (AMD EPYC).", "CCSD(T) in a triple-zeta basis, and MP2 in that and a quadruple-zeta one, in PySCF, 2 runs (2 to 6 atoms): 6 to 22 s each on 4 vCPUs (AMD EPYC)."]}